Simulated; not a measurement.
{"series": "Ordered monolayers: R–SH → RS* + ½ H₂; bare Cu(100); 5.26 molecules per nm²", "what_changes": "the tail", "about": "These values are gathered from the members' own records, and the series may have further members that aren't given here. A pair of members is compared in the methods that have both. The methods disagree on it if two put it in opposite orders, each by more than any stated margin, and it's otherwise too close to tell if one is within that margin. Signs are counted likewise. A percentage is null where the mean size is within the margin. Agreement between methods doesn't show that they're right.", "quantities": [{"quantity": "the energy of the equation, per molecule, in eV", "members": [{"member": "R = ethyl", "rev-vdW-DF2": -1.5, "r²SCAN+rVV10": -1.81, "optB88-vdW": -1.51, "BEEF-vdW": -1.02}, {"member": "R = butyl", "rev-vdW-DF2": -1.65, "r²SCAN+rVV10": -1.93, "optB88-vdW": -1.74, "BEEF-vdW": -1.17}, {"member": "R = phenyl", "rev-vdW-DF2": -1.69, "r²SCAN+rVV10": -2.03, "optB88-vdW": -1.77, "BEEF-vdW": -1.09}, {"member": "R = benzyl", "rev-vdW-DF2": -1.67, "r²SCAN+rVV10": -1.97, "optB88-vdW": -1.81, "BEEF-vdW": -1.03}, {"member": "R = octyl", "rev-vdW-DF2": -2.01, "r²SCAN+rVV10": -2.28, "optB88-vdW": -2.25, "BEEF-vdW": -1.53}, {"member": "R = 11-aminoundecyl", "rev-vdW-DF2": -2.39, "r²SCAN+rVV10": -2.7, "optB88-vdW": -2.76, "BEEF-vdW": -1.68}, {"member": "R = 11-hydroxyundecyl", "rev-vdW-DF2": -2.37, "r²SCAN+rVV10": -2.66, "optB88-vdW": -2.73, "BEEF-vdW": -1.71}, {"member": "R = undec-10-enyl", "rev-vdW-DF2": -2.23, "r²SCAN+rVV10": -2.54, "optB88-vdW": -2.56, "BEEF-vdW": -1.56}, {"member": "R = undecyl", "rev-vdW-DF2": -2.28, "r²SCAN+rVV10": -2.55, "optB88-vdW": -2.63, "BEEF-vdW": -1.74}, {"member": "R = biphenyl-4-yl", "rev-vdW-DF2": -1.95, "r²SCAN+rVV10": -2.33, "optB88-vdW": -2.17, "BEEF-vdW": -1.12}, {"member": "R = dodecyl", "rev-vdW-DF2": -2.33, "r²SCAN+rVV10": -2.64, "optB88-vdW": -2.7, "BEEF-vdW": -1.62}, {"member": "R = octadecyl", "rev-vdW-DF2": -2.88, "r²SCAN+rVV10": -3.21, "optB88-vdW": -3.48, "BEEF-vdW": -1.94}], "agreement": {"margin": 0.1, "r²SCAN+rVV10 against rev-vdW-DF2": {"on_each_member's_sign": {"agree": 12, "disagree": 0}, "on_each_pair's_order": {"agree": 55, "disagree": 0, "too_close_to_tell": 11}, "mean_difference": -0.308, "mean_absolute_difference_as_percent_of_the_mean_size": 14.8, "mean_absolute_difference_in_changes_between_members_as_percent_of_their_mean_size": 7.4}, "optB88-vdW against rev-vdW-DF2": {"on_each_member's_sign": {"agree": 12, "disagree": 0}, "on_each_pair's_order": {"agree": 55, "disagree": 0, "too_close_to_tell": 11}, "mean_difference": -0.263, "mean_absolute_difference_as_percent_of_the_mean_size": 12.7, "mean_absolute_difference_in_changes_between_members_as_percent_of_their_mean_size": 40.6}, "BEEF-vdW against rev-vdW-DF2": {"on_each_member's_sign": {"agree": 12, "disagree": 0}, "on_each_pair's_order": {"agree": 46, "disagree": 0, "too_close_to_tell": 20}, "mean_difference": 0.645, "mean_absolute_difference_as_percent_of_the_mean_size": 31.0, "mean_absolute_difference_in_changes_between_members_as_percent_of_their_mean_size": 35.0}}}, {"quantity": "the change of work function, in eV"}]}